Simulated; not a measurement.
{"series": "A free film of a compound in the phase wurtzite (P6₃mc) with (0001) faces, 6 layers of cations thick, in a 2×2 cell, at its crystal's own lattice, with 2 × (NH2⁻ added on the polarisation's positive face and H⁺ added on its negative one) in the cell", "what_changes": "the compound", "about": "These values are gathered from the members' own records, and the series may have further members that aren't given here. A pair of members is compared in the methods that have both. The methods disagree on it if two put it in opposite orders, each by more than any stated margin, and it's otherwise too close to tell if one is within that margin. Signs are counted likewise. A percentage is null where the mean size is within the margin. Agreement between methods doesn't show that they're right.", "quantities": [{"quantity": "the film's energy over the compound's usual crystal, against free NH3 at 0 K, in meV per cation", "methods_and_checks": ["Single points, in VASP unless another code is named, on r²SCAN+rVV10 structures that the learned potential PET-MAD searched, at 0 K with static nuclei. One-shot HSE06 is HSE06's energy and levels on r²SCAN+rVV10's orbitals, without self-consistency. It hasn't been checked against measurements. A search with twice the effort, from another seed, found a lower form, by over 0.02 J/m², in 3 of 34 films with an ending or moved ions that keep their phase. The largest gain was 0.09 J/m², or 8% of their mean surface energy. The records give the forms so found, but a film with no such start may have missed as much."], "members": [{"member": "AlN", "note": "Its faces have over 11 μC/cm² of uncancelled charge. The gap of the film is only 0.06 eV in r²SCAN+rVV10, so electrons may have moved between its faces or into empty states. Its k-mesh is then too coarse, so its energies and the vacuum's step are unsure, and no band edge is given. The bare film that its change counts from is only metastable, 0.69 J/m² over one that has left the phase, in r²SCAN+rVV10.", "r²SCAN+rVV10": 249.5, "r²SCAN": 228.6, "PBEsol": 219.4, "LDA": 208.1}, {"member": "GaN", "note": "Its faces have over 11 μC/cm² of uncancelled charge. The gap of the film is closed in r²SCAN+rVV10, so electrons may have moved between its faces or into empty states. Its k-mesh is then too coarse, so its energies and the vacuum's step are unsure, and no band edge is given.", "r²SCAN+rVV10": 252.2, "r²SCAN": 225.4, "PBEsol": 207.3, "LDA": 204.9}, {"member": "ZnO", "note": "The bare film that its change counts from is only metastable, 0.14 J/m² over one that has left the phase, in r²SCAN+rVV10.", "r²SCAN+rVV10": 143.8, "r²SCAN": 122.6, "PBEsol": 107.4, "LDA": 111.9, "one-shot HSE06": 111.4}], "agreement": {"margin": 3.0, "all methods": {"on_each_member's_sign": {"agree": 3, "disagree": 0}, "on_each_pair's_order": {"agree": 2, "disagree": 0, "too_close_to_tell": 1}}, "r²SCAN against r²SCAN+rVV10": {"on_each_member's_sign": {"agree": 3, "disagree": 0}, "on_each_pair's_order": {"agree": 2, "disagree": 0, "too_close_to_tell": 1}, "mean_difference": -23.0, "mean_absolute_difference_as_percent_of_the_mean_size": 10.7, "mean_absolute_difference_in_changes_between_members_as_percent_of_their_mean_size": 5.4}, "PBEsol against r²SCAN+rVV10": {"on_each_member's_sign": {"agree": 3, "disagree": 0}, "on_each_pair's_order": {"agree": 2, "disagree": 0, "too_close_to_tell": 1}, "mean_difference": -37.1, "mean_absolute_difference_as_percent_of_the_mean_size": 17.3, "mean_absolute_difference_in_changes_between_members_as_percent_of_their_mean_size": 13.7}, "LDA against r²SCAN+rVV10": {"on_each_member's_sign": {"agree": 3, "disagree": 0}, "on_each_pair's_order": {"agree": 2, "disagree": 0, "too_close_to_tell": 1}, "mean_difference": -40.2, "mean_absolute_difference_as_percent_of_the_mean_size": 18.7, "mean_absolute_difference_in_changes_between_members_as_percent_of_their_mean_size": 14.2}}}, {"quantity": "the energy of the change from the bare film, against free NH3 at 0 K, in eV for each pair of charges", "methods_and_checks": ["Single points, in VASP unless another code is named, on r²SCAN+rVV10 structures that the learned potential PET-MAD searched, at 0 K with static nuclei. One-shot HSE06 is HSE06's energy and levels on r²SCAN+rVV10's orbitals, without self-consistency. It hasn't been checked against measurements. A search with twice the effort, from another seed, found a lower form, by over 0.02 J/m², in 3 of 34 films with an ending or moved ions that keep their phase. The largest gain was 0.09 J/m², or 8% of their mean surface energy. The records give the forms so found, but a film with no such start may have missed as much."], "members": [{"member": "AlN", "note": "Its faces have over 11 μC/cm² of uncancelled charge. The gap of the film is only 0.06 eV in r²SCAN+rVV10, so electrons may have moved between its faces or into empty states. Its k-mesh is then too coarse, so its energies and the vacuum's step are unsure, and no band edge is given. The bare film that its change counts from is only metastable, 0.69 J/m² over one that has left the phase, in r²SCAN+rVV10.", "r²SCAN+rVV10": -5.332, "r²SCAN": -5.225, "PBEsol": -4.88, "LDA": -5.221}, {"member": "GaN", "note": "Its faces have over 11 μC/cm² of uncancelled charge. The gap of the film is closed in r²SCAN+rVV10, so electrons may have moved between its faces or into empty states. Its k-mesh is then too coarse, so its energies and the vacuum's step are unsure, and no band edge is given.", "r²SCAN+rVV10": -4.662, "r²SCAN": -4.524, "PBEsol": -4.276, "LDA": -4.608}, {"member": "ZnO", "note": "The bare film that its change counts from is only metastable, 0.14 J/m² over one that has left the phase, in r²SCAN+rVV10.", "r²SCAN+rVV10": -2.769, "r²SCAN": -2.706, "PBEsol": -2.448, "LDA": -2.41}], "agreement": {"margin": 0.03, "all methods": {"on_each_member's_sign": {"agree": 3, "disagree": 0}, "on_each_pair's_order": {"agree": 3, "disagree": 0}}, "r²SCAN against r²SCAN+rVV10": {"on_each_member's_sign": {"agree": 3, "disagree": 0}, "on_each_pair's_order": {"agree": 3, "disagree": 0}, "mean_difference": 0.103, "mean_absolute_difference_as_percent_of_the_mean_size": 2.4, "mean_absolute_difference_in_changes_between_members_as_percent_of_their_mean_size": 2.9}, "PBEsol against r²SCAN+rVV10": {"on_each_member's_sign": {"agree": 3, "disagree": 0}, "on_each_pair's_order": {"agree": 3, "disagree": 0}, "mean_difference": 0.386, "mean_absolute_difference_as_percent_of_the_mean_size": 9.1, "mean_absolute_difference_in_changes_between_members_as_percent_of_their_mean_size": 5.1}, "LDA against r²SCAN+rVV10": {"on_each_member's_sign": {"agree": 3, "disagree": 0}, "on_each_pair's_order": {"agree": 3, "disagree": 0}, "mean_difference": 0.175, "mean_absolute_difference_as_percent_of_the_mean_size": 4.1, "mean_absolute_difference_in_changes_between_members_as_percent_of_their_mean_size": 11.9}}}, {"quantity": "the vacuum's level beside the polarisation's negative face, over that beside its positive one, in eV", "methods_and_checks": ["Single points, in VASP unless another code is named, on r²SCAN+rVV10 structures that the learned potential PET-MAD searched, at 0 K with static nuclei. One-shot HSE06 is HSE06's energy and levels on r²SCAN+rVV10's orbitals, without self-consistency. It hasn't been checked against measurements. A search with twice the effort, from another seed, found a lower form, by over 0.02 J/m², in 3 of 34 films with an ending or moved ions that keep their phase. The largest gain was 0.09 J/m², or 8% of their mean surface energy. The records give the forms so found, but a film with no such start may have missed as much. With hydrogen on the faces, the levels depend on which of several nearly tied arrangements is lowest. In 33 of our first 94 watered films with several forms, those within 0.1 eV of each other differed by over 0.5 eV in the vacuum's step, and by up to 1.9 eV, or 30% of an ionisation energy."], "members": [{"member": "AlN", "note": "Its faces have over 11 μC/cm² of uncancelled charge. The gap of the film is only 0.06 eV in r²SCAN+rVV10, so electrons may have moved between its faces or into empty states. Its k-mesh is then too coarse, so its energies and the vacuum's step are unsure, and no band edge is given. The bare film that its change counts from is only metastable, 0.69 J/m² over one that has left the phase, in r²SCAN+rVV10.", "r²SCAN+rVV10": 3.63, "r²SCAN": 3.75, "PBEsol": 3.26, "LDA": 3.18}, {"member": "GaN", "note": "Its faces have over 11 μC/cm² of uncancelled charge. The gap of the film is closed in r²SCAN+rVV10, so electrons may have moved between its faces or into empty states. Its k-mesh is then too coarse, so its energies and the vacuum's step are unsure, and no band edge is given.", "r²SCAN+rVV10": 3.38, "r²SCAN": 3.42, "PBEsol": 3.09, "LDA": 3.06}, {"member": "ZnO", "note": "The bare film that its change counts from is only metastable, 0.14 J/m² over one that has left the phase, in r²SCAN+rVV10.", "r²SCAN+rVV10": 0.2, "r²SCAN": 0.19, "PBEsol": 0.2, "LDA": 0.25}], "agreement": {"margin": 0.05, "all methods": {"on_each_member's_sign": {"agree": 3, "disagree": 0}, "on_each_pair's_order": {"agree": 3, "disagree": 0}}, "r²SCAN against r²SCAN+rVV10": {"on_each_member's_sign": {"agree": 3, "disagree": 0}, "on_each_pair's_order": {"agree": 3, "disagree": 0}, "mean_difference": 0.05, "mean_absolute_difference_as_percent_of_the_mean_size": 2.4, "mean_absolute_difference_in_changes_between_members_as_percent_of_their_mean_size": 3.8}, "PBEsol against r²SCAN+rVV10": {"on_each_member's_sign": {"agree": 3, "disagree": 0}, "on_each_pair's_order": {"agree": 3, "disagree": 0}, "mean_difference": -0.22, "mean_absolute_difference_as_percent_of_the_mean_size": 9.2, "mean_absolute_difference_in_changes_between_members_as_percent_of_their_mean_size": 10.8}, "LDA against r²SCAN+rVV10": {"on_each_member's_sign": {"agree": 3, "disagree": 0}, "on_each_pair's_order": {"agree": 3, "disagree": 0}, "mean_difference": -0.24, "mean_absolute_difference_as_percent_of_the_mean_size": 11.4, "mean_absolute_difference_in_changes_between_members_as_percent_of_their_mean_size": 14.6}}}, {"quantity": "the polar shift in the film's middle, as a percentage of the crystal's", "methods_and_checks": ["Single points, in VASP unless another code is named, on r²SCAN+rVV10 structures that the learned potential PET-MAD searched, at 0 K with static nuclei. One-shot HSE06 is HSE06's energy and levels on r²SCAN+rVV10's orbitals, without self-consistency. It hasn't been checked against measurements. A search with twice the effort, from another seed, found a lower form, by over 0.02 J/m², in 3 of 34 films with an ending or moved ions that keep their phase. The largest gain was 0.09 J/m², or 8% of their mean surface energy. The records give the forms so found, but a film with no such start may have missed as much. With hydrogen on the faces, the levels depend on which of several nearly tied arrangements is lowest. In 33 of our first 94 watered films with several forms, those within 0.1 eV of each other differed by over 0.5 eV in the vacuum's step, and by up to 1.9 eV, or 30% of an ionisation energy."], "members": [{"member": "AlN", "note": "Its faces have over 11 μC/cm² of uncancelled charge. The gap of the film is only 0.06 eV in r²SCAN+rVV10, so electrons may have moved between its faces or into empty states. Its k-mesh is then too coarse, so its energies and the vacuum's step are unsure, and no band edge is given. The bare film that its change counts from is only metastable, 0.69 J/m² over one that has left the phase, in r²SCAN+rVV10.", "r²SCAN+rVV10": 78.0}, {"member": "GaN", "note": "Its faces have over 11 μC/cm² of uncancelled charge. The gap of the film is closed in r²SCAN+rVV10, so electrons may have moved between its faces or into empty states. Its k-mesh is then too coarse, so its energies and the vacuum's step are unsure, and no band edge is given.", "r²SCAN+rVV10": 85.0}, {"member": "ZnO", "note": "The bare film that its change counts from is only metastable, 0.14 J/m² over one that has left the phase, in r²SCAN+rVV10.", "r²SCAN+rVV10": 103.0}]}]}